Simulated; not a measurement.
{"formula": "Y6MnGe2S14", "space_group": "P3", "property": "Bader charges", "method": {"name": "r²SCAN, with Bader's analysis of the density", "program": "our DFT code", "known_error": "In our tests on over 100 crystals, our DFT code's and VASP's mean charges of an element differed by 0.01 e in the median, and by about 0.3 e at most, in perchlorates, where our DFT code's match a calculation with all the electrons."}, "notes": ["Sites are numbered by element in the order of the structure's list, and are given only where an element's atoms differ by 0.05 e or more.", "A Bader charge is not an oxidation state: in a salt it's usually smaller, and in an alloy it also counts how the atoms share the space.", "Our own script averages the atoms' charges, and gives any maximum of the density on a bond between two like atoms of a non-metal or metalloid to those atoms.", "The remaining notes are on the crystal's structure and ground state.", "r²SCAN can choose the wrong magnetic order, or give one to a crystal that really has none."], "caution": "The crystal's structure or ground state is in some doubt; see the notes after the results.", "structure": {"cell": {"a": 9.789, "c": 5.872}, "sites": [["Y", "3d", 0.1392, 0.358, 0], ["Y", "3d", 0.3607, 0.2219, 0.4924], ["Mn", "1a", 0, 0, 0.6972], ["Ge", "1b", "1/3", "2/3", 0.5789], ["Ge", "1c", "2/3", "1/3", 0.0695], ["S", "1b", "1/3", "2/3", 0.205], ["S", "1c", "2/3", "1/3", 0.6966], ["S", "3d", 0.0993, 0.251, 0.4477], ["S", "3d", 0.0973, 0.5751, 0.7371], ["S", "3d", 0.2501, 0.1492, 0.93], ["S", "3d", 0.521, 0.0976, 0.229]], "relaxed_in": "r²SCAN", "starting_structure": "a guess, made by putting other elements into another crystal's structure, and relaxing or resizing it with learned potentials"}, "values": {"mean_charges_e": {"Y": 2.05, "Mn": 1.22, "Ge": 1.44, "S": -1.17}, "charges_of_unlike_sites_e": {"S1": -1.08, "S2": -1.07, "S3": -1.32, "S4": -1.06, "S5": -1.31, "S6": -1.06}, "mean_basin_volumes_Å3": {"Y": 14.6, "Mn": 10.9, "Ge": 11.8, "S": 26.1}}, "ground_state": {"method": "r²SCAN", "program": "our DFT code", "energy_above_hull_meV_per_atom": 0, "magnetic_order": "antiferromagnetic"}, "notes_on_the_results": {"notes": ["The remaining notes are on the crystal's structure and ground state.", "Without a U, the gap in r²SCAN of a compound with moments on an open d shell can be several times too narrow."]}, "run_times": {"this_property": ["Our DFT code, r²SCAN single point with Bader charges (46 atoms, 4×4×4 k-mesh, spin-polarised): 1.9 min on 16 vCPUs (AMD EPYC)."]}}